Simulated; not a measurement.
{"property": "segregation of a dopant, solute or vacancy to a planar fault", "host": "AlAs", "host_structure": "zinc-blende", "fault": "intrinsic stacking fault on (1 1 1)", "guest": "Ga on a site of Al, neutral", "series": ["Guests on sites of Al at the intrinsic stacking fault on (1 1 1) in zinc-blende AlAs"], "definition": "A segregation energy is that of the cell with the guest at a site, less that with it at the reference, 12.7 Å from the fault's middle. A negative one means that the fault binds the guest. The record is for this charge alone, which needn't be the stable one.", "method": "r²SCAN, with plane waves and PAW, in a fixed periodic cell of 192 sites, in which the faults lie 26 Å apart and the guest 13.9 Å from its images. The learned potential PET-MAD, which knows no charge, relaxed 20 starts, with the guest or its neighbours pushed off each site. r²SCAN relaxed every atom, from each ideal site, shaken and without symmetry. The plane waves faded out smoothly about a cutoff of 390 eV, with Gaussian smearing of 0.01 eV, and energies are taken to zero width. The k-mesh was 2×2×1, shifted off Γ. The DFT code's search for lower electronic states ran on each final structure, and included magnetic ones. HSE06 and PBEsol repeated the main sites as single points on r²SCAN's structures, at 300 and 300 eV. The structures were scaled by 0.999 for PBEsol, which brings the pure host to that functional's own volume. There is no spin–orbit coupling, and no vibration or temperature. Neighbours are listed out to 3.00 Å, or to 1.22 times the nearest one's distance if that is more.", "known_errors": "No segregation energy has been checked against a measurement. Wider or longer cells moved ten guests' energies by 0.003 eV (3%) on average, and at most by 0.019. A search with about three times the starts, and harder shakes, changed one of 32 cases drawn at random by over 0.01 eV: an interstitial H, by 0.08. None of those guests had a lone pair.", "segregation_energy_on_the_site_nearest_the_fault's_middle_eV": {"r2SCAN": 0.009, "HSE06": 0.008, "PBEsol": 0.01}, "agreement": "Every method is within 0.01 of zero.", "lowest_site_near_the_fault": {"height_ang": -2.88, "segregation_energy_eV": {"r2SCAN": 0.002, "HSE06": 0.001, "PBEsol": 0.002}}, "sites": [{"height_ang": 0.41, "segregation_energy_eV": {"r2SCAN": 0.009, "HSE06": 0.008, "PBEsol": 0.01}, "r2SCAN": {"without_the_guest": {"stacking": "hexagonal", "neighbours_ang": "3 As at 2.461, 1 As at 2.467", "bader_charge_e": 2.11}, "neighbours_ang": "4 As at 2.464", "move_off_the_site_ang": 0.01, "bader_charge_e": 0.8, "gap_on_a_mesh_that_misses_the_band_edges_eV": 2.08}}, {"height_ang": -2.88, "segregation_energy_eV": {"r2SCAN": 0.002, "HSE06": 0.001, "PBEsol": 0.002}, "r2SCAN": {"without_the_guest": {"stacking": "hexagonal", "neighbours_ang": "3 As at 2.461, 1 As at 2.467", "bader_charge_e": 2.11}, "neighbours_ang": "3 As at 2.463, 1 As at 2.470", "move_off_the_site_ang": 0.0, "bader_charge_e": 0.79, "gap_on_a_mesh_that_misses_the_band_edges_eV": 2.1}}, {"height_ang": 3.7, "segregation_energy_eV": {"r2SCAN": 0.007}, "r2SCAN": {"without_the_guest": {"stacking": "cubic", "neighbours_ang": "4 As at 2.459", "bader_charge_e": 2.11}, "neighbours_ang": "4 As at 2.460", "move_off_the_site_ang": 0.01, "bader_charge_e": 0.8, "gap_on_a_mesh_that_misses_the_band_edges_eV": 2.1}}, {"height_ang": 10.25, "segregation_energy_eV": {"r2SCAN": 0.0}, "r2SCAN": {"without_the_guest": {"stacking": "cubic", "neighbours_ang": "4 As at 2.459", "bader_charge_e": 2.11}, "neighbours_ang": "4 As at 2.461", "move_off_the_site_ang": 0.0, "bader_charge_e": 0.79, "gap_on_a_mesh_that_misses_the_band_edges_eV": 2.11}}, {"height_ang": -12.72, "role": "the reference", "stands_at_eV": 0.0, "r2SCAN": {"without_the_guest": {"stacking": "cubic", "neighbours_ang": "4 As at 2.459", "bader_charge_e": 2.11}, "neighbours_ang": "4 As at 2.461", "move_off_the_site_ang": 0.0, "bader_charge_e": 0.79, "gap_on_a_mesh_that_misses_the_band_edges_eV": 2.11}}], "change_in_the_fault's_energy_for_each_percent_of_those_sites_mJ_per_m2": {"about": "It's an estimate for dilute guests spread at random, with no segregation. One part sums the energies on the 3 atomic planes of Al nearest the fault, and is uncertain by about 0.2, from the reference alone. The other is from the fault's own stress, as each per cent changes the lattice by −0.001%, taken as alike along all axes.", "r2SCAN": 0.2, "its_parts": {"from_the_sites": 0.2, "from_the_lattice": 0.0}}, "relaxation_volume_at_the_reference_from_the_cell's_pressure_r2SCAN_ang3": -0.2, "clean_fault_r2SCAN": {"energy_mJ_per_m2": 27.0, "expansion_along_the_normal_ang": 0.024, "volume_for_each_site_ang3": 22.91}, "perfect_crystal_r2SCAN": {"space_group": "F-43m (216)", "unstrained_cell_to_which_the_indices_refer": {"a_ang": 5.679, "b_ang": 5.679, "c_ang": 5.679, "alpha": 90.0, "beta": 90.0, "gamma": 90.0}, "bulk_modulus_at_fixed_shape_and_sites_GPa": 76, "unstrained_gap_eV": 1.81}, "structures_r2SCAN": {"about": "The atoms are those nearest the guest, in Å from it, with z along the fault's normal.", "cell_ang": [[12.047, -6.955, 0.0], [0.0, 13.91, 0.0], [0.0, 0.0, 26.253]], "at_a_height_of_0.41_ang": ["Ga 0.000 0.000 0.000", "As -2.008 -1.159 -0.832", "As 0.000 2.318 -0.832", "As 2.008 -1.159 -0.832", "As 0.000 0.000 2.466", "Al 2.008 3.475 -0.006", "Al 4.014 0.002 -0.006", "Al -2.005 -3.477 -0.006", "Al 2.005 -3.477 -0.006", "Al -4.014 0.002 -0.006", "Al -2.009 3.475 -0.006", "Al -2.009 -1.160 3.277", "Al 0.000 2.321 3.277", "Al 2.010 -1.160 3.278", "Al -2.006 -1.158 -3.299", "Al 0.000 2.317 -3.298", "Al 2.006 -1.158 -3.299", "As 0.000 0.000 -4.124"], "at_the_reference": ["Ga 0.000 0.000 0.000", "As 2.009 1.160 -0.820", "As 0.000 -2.321 -0.820", "As -2.010 1.160 -0.820", "As 0.000 0.000 2.462", "Al 2.006 1.158 -3.279", "Al 4.014 -0.002 0.001", "Al 2.008 -1.160 3.277", "Al 0.000 -2.316 -3.279", "Al -2.006 1.158 -3.279", "Al 2.006 3.478 0.001", "Al -2.009 -1.160 3.277", "Al -2.009 -3.476 0.001", "Al 2.009 -3.476 0.001", "Al -4.015 -0.002 0.001", "Al 0.000 2.319 3.277", "Al -2.006 3.478 0.001"]}, "run_times": ["r²SCAN relaxation of the perfect crystal, in the DFT code (2 atoms): 7 s on 8 vCPUs (AMD EPYC).", "r²SCAN relaxation of a fault, with single points of it and of the perfect crystal, in the DFT code (16 atoms): 43 s on 16 vCPUs (AMD EPYC).", "a search of a guest's sites and forms on the learned potential PET-MAD (192 atoms): 94 s on 16 vCPUs (AMD EPYC).", "r²SCAN runs of the wide cell without a guest, in the DFT code, 2 runs (192 atoms): 38 to 117 s each on 16 vCPUs (AMD EPYC, AMD EPYC 9755).", "r²SCAN relaxation and single point of a guest at one site, in the DFT code, 5 runs (192 atoms): 351 to 733 s each on 16 vCPUs (AMD EPYC, Intel Xeon).", "HSE06 single points on r²SCAN's structures, in the DFT code (192 atoms): 2,004 s on 32 vCPUs (Intel Xeon).", "PBEsol search for the perfect crystal's volume, in the DFT code (2 atoms): 4 s on 8 vCPUs (AMD EPYC).", "PBEsol single points on r²SCAN's structures, in the DFT code, 3 runs (192 atoms): 144 to 187 s each on 16 vCPUs (AMD EPYC, Intel Xeon)."]}